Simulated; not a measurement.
{"series": "Core-level shifts of the host's atoms around an interstitial guest next to a vacancy of As in zinc-blende AlAs", "what_changes": "the guest and the charge, and with them at times the shape or the kind of site", "about": "These values are gathered from the members' own records, and the series may have further members that aren't given here. A pair of members is compared in the methods that have both. The methods disagree on it if two put it in opposite orders, each by more than any stated margin, and it's otherwise too close to tell if one is within that margin. Signs are counted likewise. A percentage is null where the mean size is within the margin. Agreement between methods doesn't show that they're right.", "quantities": [{"quantity": "the Al 2p shift of the defect's own Al, or else of the one whose bonds it changes most, or if our count of bonds finds none, of the one within 5.5 Å that has the largest initial-state shift, against its own site in the perfect crystal (or, if it's on none, the mean of the sites), in eV", "methods_and_checks": ["Each is a ΔSCF shift in VASP, with a whole core hole, on r²SCAN's structure in a cell of 216 sites, and is positive for a higher binding energy. A small v is a vacancy. This method missed its lab check: r²SCAN's shifts of hosts' atoms were a mean 56% off those measured for the same bonds at surfaces, at interfaces and in films, mostly too large at charged defects and too small at neutral ones, and its shifts of guests were 89% off. That of Si–H in silicon had the wrong sign, and no metal's line was checked. In our tests on a few gas molecules, the frozen core of this PAW file for Al put two Al 2p shifts a mean 0.15 eV (12%) off all-electron ΔSCF's in PySCF. With one k-point, atoms that should be alike beside a deep defect in silicon can differ in their places and shifts, and the most shifted of them is the one given. This host has shown the same error."], "members": [{"member": "v_As–H_i(+2)", "note": "The Al is on or near a site of its own, 1.7 Å from the nearest part of the defect, and has 1 H at 1.66 Å and 3 As at 2.46 to 2.47 Å.", "r²SCAN": 0.47, "HSE06": 0.47, "PBEsol": 0.43}, {"member": "v_As–H_i(-2)", "note": "The Al is part of the defect itself, on no site of Al's own or sharing one, and has 1 H at 1.84 Å, 2 Al at 2.66 to 2.67 Å and 3 As at 2.67 to 2.92 Å.", "r²SCAN": -1.17, "HSE06": -1.05, "PBEsol": -1.01}, {"member": "v_As–H_i(0)", "note": "The Al is on or near a site of its own, 2.1 Å from the nearest part of the defect, and has 3 As at 2.47 to 2.65 Å and 1 Al at 2.95 Å. Another Al shifts the other way, by +0.53 eV in r²SCAN.", "r²SCAN": -0.2, "HSE06": -0.13, "PBEsol": -0.12}], "agreement": {"margin": 0.1, "all methods": {"on_each_member's_sign": {"agree": 3, "disagree": 0}, "on_each_pair's_order": {"agree": 3, "disagree": 0}}, "HSE06 against r²SCAN": {"on_each_member's_sign": {"agree": 3, "disagree": 0}, "on_each_pair's_order": {"agree": 3, "disagree": 0}, "mean_difference": 0.0633, "mean_absolute_difference_as_percent_of_the_mean_size": 10.3, "mean_absolute_difference_in_changes_between_members_as_percent_of_their_mean_size": 7.3}, "PBEsol against r²SCAN": {"on_each_member's_sign": {"agree": 3, "disagree": 0}, "on_each_pair's_order": {"agree": 3, "disagree": 0}, "mean_difference": 0.0667, "mean_absolute_difference_as_percent_of_the_mean_size": 15.2, "mean_absolute_difference_in_changes_between_members_as_percent_of_their_mean_size": 12.2}}}, {"quantity": "the As 3d shift of any As that is bonded to H, or else of the defect's own As, or else of the one whose bonds it changes most, or if our count of bonds finds none, of the one within 5.5 Å that has the largest initial-state shift, against its own site in the perfect crystal (or, if it's on none, the mean of the sites), in eV", "methods_and_checks": ["Each is a ΔSCF shift in VASP, with a whole core hole, on r²SCAN's structure in a cell of 216 sites, and is positive for a higher binding energy. A small v is a vacancy. This method missed its lab check: r²SCAN's shifts of hosts' atoms were a mean 56% off those measured for the same bonds at surfaces, at interfaces and in films, mostly too large at charged defects and too small at neutral ones, and its shifts of guests were 89% off. That of Si–H in silicon had the wrong sign, and no metal's line was checked. This PAW file for As freezes the shallow 3d shell that holds the hole, which can put its shifts off, above all beside O or F. With one k-point, atoms that should be alike beside a deep defect in silicon can differ in their places and shifts, and the most shifted of them is the one given. This host has shown the same error."], "members": [{"member": "v_As–H_i(+2)", "note": "The As is on or near a site of its own, 4.0 Å from the nearest part of the defect, and has 4 Al at 2.40 to 2.50 Å. It was chosen for its initial-state shift.", "r²SCAN": 0.8, "HSE06": 0.8, "PBEsol": 0.73}, {"member": "v_As–H_i(-2)", "note": "The As is on or near a site of its own, 2.2 Å from the nearest part of the defect, and has 4 Al at 2.44 to 2.91 Å.", "r²SCAN": -1.05, "HSE06": -1.05, "PBEsol": -0.97}, {"member": "v_As–H_i(0)", "note": "The As is on or near a site of its own, 3.8 Å from the nearest part of the defect, and has 4 Al at 2.47 to 2.53 Å. It was chosen for its initial-state shift.", "r²SCAN": 0.12, "HSE06": 0.13, "PBEsol": 0.11}], "agreement": {"margin": 0.1, "all methods": {"on_each_member's_sign": {"agree": 3, "disagree": 0}, "on_each_pair's_order": {"agree": 3, "disagree": 0}}, "HSE06 against r²SCAN": {"on_each_member's_sign": {"agree": 3, "disagree": 0}, "on_each_pair's_order": {"agree": 3, "disagree": 0}, "mean_difference": 0.00333, "mean_absolute_difference_as_percent_of_the_mean_size": 0.5, "mean_absolute_difference_in_changes_between_members_as_percent_of_their_mean_size": 0.5}, "PBEsol against r²SCAN": {"on_each_member's_sign": {"agree": 3, "disagree": 0}, "on_each_pair's_order": {"agree": 3, "disagree": 0}, "mean_difference": 0.0, "mean_absolute_difference_as_percent_of_the_mean_size": 8.1, "mean_absolute_difference_in_changes_between_members_as_percent_of_their_mean_size": 8.1}}}]}